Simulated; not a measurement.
{"formula": "Nb2Ru3Pd3", "space_group": "Pmmm", "property": "plasma frequency and Fermi velocity", "method": {"name": "r²SCAN", "program": "The DFT code and BoltzTraP2 26.3.1", "known_error": "In our tests on 28 metals, its plasma frequencies missed the measured ones by 13% in the median and were mostly too high, most of all in the magnets Fe and FeSn, at 1.7 and 2.6 times the measured."}, "notes": ["BoltzTraP2 interpolated the bands from 760 irreducible k-points. The sums over the Fermi surface are at 300 K, without spin–orbit coupling. The plasma frequency is Drude's, unscreened. All electrons are taken to have one mean free path λ, which isn't calculated. Correlations that make electrons heavier are left out."], "values": {"plasma_frequency_eV": 4.91, "rms_fermi_velocity_1e5_m_per_s": 4.56, "resistivity_times_mean_free_path_1e-16_ohm_m2": 10.5, "lowest_plasma_frequency_eV": 3.85, "highest_plasma_frequency_eV": 5.67, "resistivity_times_mean_free_path_along_best_axis_1e-16_ohm_m2": 7.64, "resistivity_times_mean_free_path_along_worst_axis_1e-16_ohm_m2": 17.8}, "structure": {"cell": {"a": 3.898, "b": 3.999, "c": 7.593}, "sites": [["Nb", "2q", 0, 0, 0.2433], ["Ru", "1b", 0.5, 0, 0], ["Ru", "1d", 0.5, 0, 0.5], ["Ru", "1e", 0, 0.5, 0], ["Pd", "1g", 0, 0.5, 0.5], ["Pd", "2t", 0.5, 0.5, 0.2493]], "relaxed_in": "r²SCAN", "starting_structure": "a guess, made by putting other elements into a known structure and scaling its cell"}, "ground_state": {"method": "r²SCAN", "program": "dft", "energy_above_hull_meV_per_atom": 53, "magnetic_order": "none"}, "notes_on_the_results": {"notes": ["The plasma frequency is 5.67 eV along b, 5.05 along a and 3.85 along c, with a root mean square of 4.91. On their own k-mesh, these sums have 0.66 states per eV and atom at the Fermi level.", "The resistivity times λ is 7.64 × 10⁻¹⁶ Ω m² along b, 10.1 along a and 17.8 along c, with a harmonic mean of 10.5."]}, "run_times": {"this_property": ["r²SCAN single point with band energies (8 atoms, 392 k-points, bands at 120 k-points): 19 s on 4 vCPUs (AMD EPYC).", "r²SCAN single point with band energies, 4 runs (8 atoms, 392 k-points): from 9 s (bands at 300 k-points) to 15 s (bands at 320 k-points) on 16 vCPUs (AMD EPYC), summing to 51 s.", "BoltzTraP2, band interpolation and Boltzmann transport, 3 runs (8 atoms, 8 bands): from 6 s (120 irreducible k-points) to 10 s (760 irreducible k-points) on 4 vCPUs (AMD EPYC), summing to 23 s.", "Together these used 16 vCPU-minutes."]}}